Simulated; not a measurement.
{"formula": "La7Ni2S2", "space_group": "Imm2", "property": "magnetic ground state among collinear orders", "method": {"name": "r²SCAN", "program": "dft", "known_error": "On metals with no moment on V to Ni or in an f shell in our tests, it told rightly whether a magnet has a net moment or is an antiferromagnet in 4 of 7, gave moments to 7 of 18 that have no magnetic order, and made weak magnets' moments several times too large. Its competing phases and elements may have used any of our builds. Put on one zero, their energies agreed within 0.13 meV per atom in nine of ten, but about one magnetic run in fifty ended in another state."}, "notes": ["The moments are spins alone, and a site's is that within a sphere whose radius is about 0.4 of its atom's shortest bond.", "A label such as La2 counts that element's sites, in the structure's order."], "caution": "Some of these results are doubtful; see the notes after them.", "values": {"magnetic_order": "antiferromagnetic", "kind_of_order_is_decided_in_this_method": true, "net_moment_μB_per_formula_unit": 0.0, "site_moments_μB": {"La2": [0.1, -0.1], "La3": [0.02, -0.02], "La4": [0.13, -0.13], "Ni": [0.06, -0.06]}, "list_of_orders": [{"order": "the ground state's order (spins opposed in all of the La2–La2 pairs at 3.66 Å, none at 3.97 Å and all of the La4–La4 pairs at 5.86 Å)", "energy_meV_per_magnetic_atom": -14.2}, {"order": "spins opposed in half of the La4–Ni pairs at 3.15 Å and all of the La4–La4 pairs at 5.86 Å", "energy_meV_per_magnetic_atom": -3.5}, {"order": "spins opposed in all of the La3–La4 pairs at 3.51 Å and none of the La4–La4 pairs at 5.86 Å", "energy_meV_per_magnetic_atom": -3.4}, {"order": "parallel spins", "energy_meV_per_magnetic_atom": 0}]}, "structure": {"cell": {"a": 3.952, "b": 15.971, "c": 9.558}, "sites": [["La", "2a", 0, 0, 0], ["La", "4d", 0, 0.1152, 0.4042], ["La", "4d", 0, 0.3129, 0.5967], ["La", "4d", 0, 0.3643, 0.2363], ["Ni", "4d", 0, 0.2458, 0.9129], ["S", "2a", 0, 0, 0.6779], ["S", "2b", 0, 0.5, 0.7424]], "relaxed_in": "r²SCAN", "starting_structure": "a guess, made by putting other elements into a structure that a learned potential had relaxed, and scaling its cell"}, "ground_state": {"method": "r²SCAN", "program": "dft", "energy_above_hull_meV_per_atom": 126}, "notes_on_the_results": {"notes": ["By their coarse meshes of k-points, the list's energies can be several meV off.", "Spins are opposed in all of the La2–La2 pairs at 3.68 Å and in none of the La2–La4 pairs at 3.75 Å. The pairs that S bridges at over 140° are La–S–La at 5.86 Å (158°), all opposed. Each spin is spread over several atoms or lies between them. The spin density's absolute value adds up to 3.64 μB per formula unit, and the moments within atomic spheres, without their signs, to 0.62. The state that counts as parallel spins has a net moment of 0.34 μB per formula unit, though part of that state's own spin density is opposed, so that its absolute value adds up to 2.44. DFT often gives a metal weak moments that the real one lacks, so this one's may not be real.", "This is the lowest state found from ten collinear starts. The list's distances and energies, per magnetic atom, are from rougher runs with fewer k-points, on the structure relaxed from parallel spins. With the two compared states relaxed and with the full k-points, this state lies 16.5 meV per magnetic atom below parallel spins. Most of the moment lies outside the spheres of the atoms that count as magnetic, so these energies aren't couplings between those atoms' spins. The list leaves out the starts that lost their opposed spins, or that were compared only on other k-points, and some higher states. The atoms that count as magnetic here are 4/7 of the La."]}}